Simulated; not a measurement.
{"formula": "NaSbAt4", "space_group": "C2/m", "property": "relaxed structure and formation energy", "method": {"name": "r²SCAN+rVV10", "program": "our DFT code", "known_error": "On layered crystals in our tests, it missed measured formation enthalpies by 0.08 eV per atom and volumes by 1.9% on average."}, "notes": ["A learned potential took the relaxation's first steps, and DFT finished it. No distortion of lower symmetry was looked for, except any that an order of spins or orbitals brings, so the crystal may be unstable against one.", "The values with spin–orbit coupling rest on a further run, with no atom moved. All the others leave it out. In our tests on six compounds, our DFT code and VASP differed by 0.01 eV per atom on average in the coupling's effect on the formation energy.", "The hull is built from a list of measured and predicted phases of these elements, in the same method. Most of those were relaxed by a learned potential and then loosely by DFT, which in a few left the potential's cell as it was.", "A label such as At1 counts that element's sites, in the structure's order.", "Our list of phases has no other structure of this formula, so none was compared.", "Nearly all the compounds of At from which the hull is built are copies of like elements' compounds, so a missing competing phase is likelier than usual.", "Spin–orbit coupling, left out unless a result names it, is strong in At. In our r²SCAN tests it raised four astatides' formation energies by 0.2 eV per At atom, lowered KAtF₄'s by as much, and narrowed the astatides' gaps by up to 0.9 eV.", "Astatine has no stable isotope, so this crystal is radioactive.", "Its two gaps alone don't show whether spin–orbit coupling has inverted the bands.", "Without spin–orbit coupling, a narrow gap in r²SCAN+rVV10 of a compound of Sb, Te, Hg or Tl can be too wide as well as too narrow.", "With spin–orbit coupling a gap in r²SCAN+rVV10 is usually too narrow, unless the bands are inverted, so it needn't be nearer the real one than the gap without."], "values": {"formation_energy_eV_per_atom": -0.545, "energy_above_hull_meV_per_atom": 25, "band_gap_eV": 1.08, "gap_is_direct": false, "least_direct_gap_eV": 1.15, "density_g_per_cm3": 6.62, "volume_Å3_per_atom": 41.18, "magnetic_order": "none", "formation_energy_with_spin_orbit_eV_per_atom": -0.459, "band_gap_with_spin_orbit_eV": 0.25, "least_direct_gap_with_spin_orbit_eV": 0.44, "dimensions_of_bonding": 2, "is_polar": false, "nearest_neighbours_Å": {"Sb–At": 3.1, "Na–At": 3.2}, "neighbours": {"Na": "6 At (4 at 3.20 and 2 at 3.32 Å) [NaAt₆ octahedron]", "Sb": "6 At (2 at 3.10 and 4 at 3.17 Å) [SbAt₆ octahedron]", "At1": "2 Sb at 3.17 Å and 1 Na at 3.32 Å", "At2": "1 Sb at 3.10 Å and 2 Na at 3.20 Å"}, "lowest_mixture_of_other_formulas": [{"formula": "SbAt3", "space_group": "R-3", "share_of_atoms": 0.667, "formation_energy_eV_per_atom": -0.224, "structure_is_by_analogy": true}, {"formula": "NaAt", "space_group": "Fm-3m", "share_of_atoms": 0.333, "formation_energy_eV_per_atom": -1.26, "structure_is_by_analogy": true}], "energy_above_that_mixture_meV_per_atom": 25}, "structure": {"cell": {"a": 16.184, "b": 4.442, "c": 7.88, "beta": 119.26}, "sites": [["Na", "2a", 0, 0, 0], ["Sb", "2d", 0, 0.5, 0.5], ["At", "4i", 0.1345, 0, 0.7901], ["At", "4i", 0.372, 0, 0.6905]], "relaxed_in": "r²SCAN+rVV10", "before_relaxation": {"source": "a guess, made by putting other elements into another crystal's structure, with its cell estimated from like compounds, by learned potentials and a fit to DFT's volumes", "space_group": "C2/m", "cell": {"a": 17.337, "b": 4.499, "c": 7.951, "beta": 117.03}, "sites": [["Na", "2a", 0, 0, 0], ["Sb", "2d", 0, 0.5, 0.5], ["At", "4i", 0.1258, 0, 0.7726], ["At", "4i", 0.3749, 0, 0.6919]]}}, "notes_on_the_results": {"notes": ["The strongest bonds, judged by their lengths, form layers, and the shortest contact between those is At–At at 4.21 Å.", "The formation energy is relative to bcc Na, rhombohedral Sb and solid At₂ (a calculated form, as the solid has never been made).", "The relaxed crystal is itself among the listed phases, one built by analogy with a form of NaSbI₄.", "No moments survive from a start with parallel spins.", "The band gap is indirect, from a point near k = (0.64, 0.23, −0.36) to the zone-boundary point k = (1, 0, 0). The least direct gap lies at the zone-boundary point k = (1, 0, 0). Here k is in the reciprocal axes of the conventional cell."]}, "run_times": {"relaxation_and_ground_state": ["The learned potential PET-MAD, first guess at the structure, which DFT may not use (6 atoms): 8 s on 4 vCPUs (AMD EPYC).", "Our DFT code, r²SCAN+rVV10 single point, 2 runs (6 atoms): 20 s (24 k-points) and 61 s (45 k-points, spin-polarised) on 4 vCPUs (Intel Xeon).", "Our DFT code, r²SCAN+rVV10 relaxation, unconverged (6 atoms, 45 k-points, 31 steps): 10 min on 4 vCPUs (Intel Xeon).", "Our DFT code, r²SCAN+rVV10 relaxation (6 atoms, 45 k-points, 2 steps): 37 s on 4 vCPUs (Intel Xeon).", "Our DFT code, r²SCAN+rVV10 relaxation (6 atoms, 200 k-points, 21 steps): 4.2 min on 16 vCPUs (Intel Xeon).", "Our DFT code, r²SCAN+rVV10 single point with band energies (6 atoms, 45 k-points, bands at 92 k-points): 42 s on 16 vCPUs (Intel Xeon).", "Our DFT code, r²SCAN+rVV10 single point with band energies, 2 runs (6 atoms, 45 k-points): 20 s (bands at 15 k-points) and 27 s (bands at 34 k-points) on 4 vCPUs (Intel Xeon).", "Our DFT code, r²SCAN+rVV10+SOC single point with band energies, 2 runs (6 atoms, 24 k-points): 94 s (bands at 11 k-points) and 3.2 min (with a search for the band edges over many further k-points) on 16 vCPUs (Intel Xeon).", "Together these used 3.5 vCPU-hours."]}}